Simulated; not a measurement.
{"series": "Whole layers of Nb", "what_changes": "the substrate", "about": "These values are gathered from the members' own records, and the series may have further members that aren't given here. A pair of members is compared in the methods that have both. The methods disagree on it if two put it in opposite orders, each by more than any stated margin, and it's otherwise too close to tell if one is within that margin. Signs are counted likewise. A percentage is null where the mean size is within the margin. Agreement between methods doesn't show that they're right.", "quantities": [{"quantity": "layer 1's energy per atom over the bulk metal, in eV", "methods_and_checks": ["Slab DFT in our DFT code, on pseudomorphic layers in the face's smallest cell, whose stacking r²SCAN+rVV10 chose and each method relaxed (VASP's values are single points). A negative first layer wets. This method missed our own mark against measurements. In r²SCAN+rVV10 the first layer's sign gave the observed growth in 29 of 35 pairs, and wrongly said 'wets' in 1 and 'does not wet' in 5, while guessing that metals alone are wetted gets 29. Most of the latter misses are cobalt's. Real growth needn't be in equilibrium, and no nitride or carbide was among those pairs. On twelve of their own faces, metals' layers, which should be zero, were within 0.04 eV of it (about 1% of their cohesive energies). The smallest cell can hold a layer that isn't stable. "], "members": [{"member": "Ag(100)", "note": "Its own record lists doubts.", "r²SCAN+rVV10": 1.37, "PBEsol": 1.32, "rev-vdW-DF2": 1.39, "RPBE": 1.55}, {"member": "Ag(110)", "note": "Its own record lists doubts.", "r²SCAN+rVV10": 2.05, "PBEsol": 1.97, "rev-vdW-DF2": 2.03, "RPBE": 2.22}, {"member": "Ag(111)", "note": "Its own record lists doubts.", "r²SCAN+rVV10": 1.17, "PBEsol": 1.12, "rev-vdW-DF2": 1.17, "RPBE": 1.28}, {"member": "Al(100)", "note": "Its own record lists doubts.", "r²SCAN+rVV10": 0.48, "PBEsol": 0.55, "rev-vdW-DF2": 0.6, "RPBE": 0.47}, {"member": "Al(110)", "note": "Its own record lists doubts.", "r²SCAN+rVV10": 0.78, "PBEsol": 0.87, "rev-vdW-DF2": 0.91, "RPBE": 0.74}, {"member": "Al(111)", "note": "Its own record lists doubts.", "r²SCAN+rVV10": 0.71, "PBEsol": 0.68, "rev-vdW-DF2": 0.7, "RPBE": 0.62}, {"member": "Au(100)", "note": "Its own record lists doubts.", "r²SCAN+rVV10": 0.81, "PBEsol": 0.81, "rev-vdW-DF2": 0.87, "RPBE": 1.0}, {"member": "Au(110)", "note": "Its own record lists doubts.", "r²SCAN+rVV10": 1.03, "PBEsol": 1.04, "rev-vdW-DF2": 1.07, "RPBE": 1.23}, {"member": "Au(111)", "note": "Its own record lists doubts.", "r²SCAN+rVV10": 0.79, "PBEsol": 0.78, "rev-vdW-DF2": 0.81, "RPBE": 0.89}, {"member": "Fe(100)", "note": "Its own record lists doubts.", "r²SCAN+rVV10": 0.14, "PBEsol": -0.19, "rev-vdW-DF2": -0.11, "RPBE": 0.04}, {"member": "Ir(100)", "note": "Its own record lists doubts.", "r²SCAN+rVV10": -0.64, "PBEsol": -0.57, "rev-vdW-DF2": -0.53, "RPBE": -0.45}, {"member": "Ir(110)", "note": "Its own record lists doubts.", "r²SCAN+rVV10": -1.29, "PBEsol": -1.1, "rev-vdW-DF2": -1.06, "RPBE": -0.98}, {"member": "Ir(111)", "note": "Its own record lists doubts.", "r²SCAN+rVV10": -0.19, "PBEsol": -0.17, "rev-vdW-DF2": -0.17, "RPBE": -0.09}, {"member": "Mg(0001)", "note": "Its own record lists doubts.", "r²SCAN+rVV10": 1.8, "PBEsol": 1.9, "rev-vdW-DF2": 1.85, "RPBE": 1.69}, {"member": "Mo(100)", "note": "Its own record lists doubts.", "r²SCAN+rVV10": -0.54, "PBEsol": -0.48, "rev-vdW-DF2": -0.46, "RPBE": -0.43}, {"member": "Mo(110)", "note": "Its own record lists doubts.", "r²SCAN+rVV10": -0.41, "PBEsol": -0.38, "rev-vdW-DF2": -0.36, "RPBE": -0.33}, {"member": "Os(0001)", "note": "Its own record lists doubts.", "r²SCAN+rVV10": -0.12, "PBEsol": -0.12, "rev-vdW-DF2": -0.11, "RPBE": -0.04}, {"member": "Pd(100)", "note": "Its own record lists doubts.", "r²SCAN+rVV10": 0.07, "PBEsol": 0.03, "rev-vdW-DF2": 0.08, "RPBE": 0.21}, {"member": "Pd(110)", "note": "Its own record lists doubts.", "r²SCAN+rVV10": -0.17, "PBEsol": -0.17, "rev-vdW-DF2": -0.12, "RPBE": 0.03}, {"member": "Pd(111)", "note": "Its own record lists doubts.", "r²SCAN+rVV10": 0.2, "PBEsol": 0.17, "rev-vdW-DF2": 0.18, "RPBE": 0.24}, {"member": "Pt(100)", "note": "Its own record lists doubts.", "r²SCAN+rVV10": -0.48, "PBEsol": -0.4, "rev-vdW-DF2": -0.37, "RPBE": -0.27}, {"member": "Pt(110)", "note": "Its own record lists doubts.", "r²SCAN+rVV10": -1.1, "PBEsol": -0.9, "rev-vdW-DF2": -0.87, "RPBE": -0.77}, {"member": "Pt(111)", "note": "Its own record lists doubts.", "r²SCAN+rVV10": -0.17, "PBEsol": -0.13, "rev-vdW-DF2": -0.13, "RPBE": -0.06}, {"member": "Re(0001)", "note": "Its own record lists doubts.", "r²SCAN+rVV10": 0.06, "PBEsol": 0.05, "rev-vdW-DF2": 0.06, "RPBE": 0.1}, {"member": "Rh(100)", "note": "Its own record lists doubts.", "r²SCAN+rVV10": -0.27, "PBEsol": -0.24, "rev-vdW-DF2": -0.21, "RPBE": -0.12}, {"member": "Rh(110)", "note": "Its own record lists doubts.", "r²SCAN+rVV10": -0.73, "PBEsol": -0.64, "rev-vdW-DF2": -0.6, "RPBE": -0.51}, {"member": "Rh(111)", "note": "Its own record lists doubts.", "r²SCAN+rVV10": 0.08, "PBEsol": 0.07, "rev-vdW-DF2": 0.07, "RPBE": 0.13}, {"member": "Ru(0001)", "note": "Its own record lists doubts.", "r²SCAN+rVV10": 0.12, "PBEsol": 0.1, "rev-vdW-DF2": 0.1, "RPBE": 0.17}, {"member": "Ti(0001)", "note": "Its own record lists doubts.", "r²SCAN+rVV10": 0.33, "PBEsol": 0.23, "rev-vdW-DF2": 0.23, "RPBE": 0.24}, {"member": "V(100)", "note": "Its own record lists doubts.", "r²SCAN+rVV10": -0.11, "PBEsol": -0.1, "rev-vdW-DF2": -0.09, "RPBE": -0.07}, {"member": "W(100)", "note": "Its own record lists doubts.", "r²SCAN+rVV10": -1.02, "PBEsol": -0.88, "rev-vdW-DF2": -0.83, "RPBE": -0.85}, {"member": "W(110)", "note": "Its own record lists doubts.", "r²SCAN+rVV10": -0.64, "PBEsol": -0.58, "rev-vdW-DF2": -0.55, "RPBE": -0.54}, {"member": "Zr(0001)", "note": "Its own record lists doubts.", "r²SCAN+rVV10": 0.89, "PBEsol": 0.81, "rev-vdW-DF2": 0.78, "RPBE": 0.77}, {"member": "bare MgO(100)", "note": "Its own record lists doubts.", "r²SCAN+rVV10": 2.11, "PBEsol": 2.14, "rev-vdW-DF2": 2.08}, {"member": "bare TaC(100)", "note": "Its own record lists doubts.", "r²SCAN+rVV10": 0.5, "PBEsol": 0.52, "rev-vdW-DF2": 0.49, "RPBE": 0.53}, {"member": "bare TiC(100)", "note": "Its own record lists doubts.", "r²SCAN+rVV10": 0.54, "PBEsol": 0.55, "rev-vdW-DF2": 0.51, "RPBE": 0.55}, {"member": "bare TiN(100)", "note": "Its own record lists doubts.", "r²SCAN+rVV10": 0.7, "PBEsol": 0.73, "rev-vdW-DF2": 0.69, "RPBE": 0.8}, {"member": "bare TiN(111), ending in Ti", "note": "Its own record lists doubts.", "r²SCAN+rVV10": 0.19, "PBEsol": 0.24, "rev-vdW-DF2": 0.17, "RPBE": 0.14}, {"member": "bare WC(0001), ending in W", "note": "Its own record lists doubts.", "r²SCAN+rVV10": -0.1, "PBEsol": -0.07, "rev-vdW-DF2": -0.07, "RPBE": -0.03}, {"member": "bare ZrN(100)", "note": "Its own record lists doubts.", "r²SCAN+rVV10": 1.1, "PBEsol": 1.18, "rev-vdW-DF2": 1.11, "RPBE": 1.15}, {"member": "bare cubic TaN(100)", "note": "Its own record lists doubts.", "r²SCAN+rVV10": 0.3, "PBEsol": 0.42, "rev-vdW-DF2": 0.39, "RPBE": 0.47}, {"member": "bare θ-TaN(0001), ending in Ta", "note": "Its own record lists doubts.", "r²SCAN+rVV10": -0.26, "PBEsol": -0.2, "rev-vdW-DF2": -0.21, "RPBE": -0.2}, {"member": "monolayer MoS₂", "note": "Its own record lists doubts.", "r²SCAN+rVV10": 1.59, "PBEsol": 1.51, "rev-vdW-DF2": 1.6}, {"member": "monolayer WSe₂", "note": "Its own record lists doubts.", "r²SCAN+rVV10": 2.64, "PBEsol": 2.55, "rev-vdW-DF2": 2.63}, {"member": "monolayer WS₂", "note": "Its own record lists doubts.", "r²SCAN+rVV10": 1.91, "PBEsol": 1.8, "rev-vdW-DF2": 1.9}], "agreement": {"margin": 0.04, "PBEsol against r²SCAN+rVV10": {"on_each_member's_sign": {"agree": 43, "disagree": 1, "too_close_to_tell": 1}, "on_each_pair's_order": {"agree": 946, "disagree": 10, "too_close_to_tell": 34}, "mean_difference": 0.0133, "mean_absolute_difference_as_percent_of_the_mean_size": 8.7, "mean_absolute_difference_in_changes_between_members_as_percent_of_their_mean_size": 9.1}, "rev-vdW-DF2 against r²SCAN+rVV10": {"on_each_member's_sign": {"agree": 44, "disagree": 1}, "on_each_pair's_order": {"agree": 946, "disagree": 6, "too_close_to_tell": 38}, "mean_difference": 0.0311, "mean_absolute_difference_as_percent_of_the_mean_size": 8.3, "mean_absolute_difference_in_changes_between_members_as_percent_of_their_mean_size": 8.6}, "RPBE against r²SCAN+rVV10": {"on_each_member's_sign": {"agree": 37, "disagree": 0, "too_close_to_tell": 4}, "on_each_pair's_order": {"agree": 768, "disagree": 13, "too_close_to_tell": 39}, "mean_difference": 0.0866, "mean_absolute_difference_as_percent_of_the_mean_size": 19.5, "mean_absolute_difference_in_changes_between_members_as_percent_of_their_mean_size": 14.5}}}, {"quantity": "layer 2's energy per atom over the bulk metal, in eV", "methods_and_checks": ["Slab DFT in our DFT code, on pseudomorphic layers in the face's smallest cell, whose stacking r²SCAN+rVV10 chose and each method relaxed (VASP's values are single points). A negative first layer wets. This method missed our own mark against measurements. In r²SCAN+rVV10 the first layer's sign gave the observed growth in 29 of 35 pairs, and wrongly said 'wets' in 1 and 'does not wet' in 5, while guessing that metals alone are wetted gets 29. Most of the latter misses are cobalt's. Real growth needn't be in equilibrium, and no nitride or carbide was among those pairs. On twelve of their own faces, metals' layers, which should be zero, were within 0.04 eV of it (about 1% of their cohesive energies). The smallest cell can hold a layer that isn't stable. "], "members": [{"member": "Ag(100)", "note": "Its own record lists doubts.", "r²SCAN+rVV10": -0.29, "PBEsol": -0.27, "rev-vdW-DF2": -0.27, "RPBE": -0.32}, {"member": "Ag(110)", "note": "Its own record lists doubts.", "r²SCAN+rVV10": -0.23, "PBEsol": -0.2, "rev-vdW-DF2": -0.2, "RPBE": -0.21}, {"member": "Ag(111)", "note": "Its own record lists doubts.", "r²SCAN+rVV10": -0.07, "PBEsol": -0.06, "rev-vdW-DF2": -0.1, "RPBE": -0.18}, {"member": "Al(100)", "note": "Its own record lists doubts.", "r²SCAN+rVV10": 0.08, "PBEsol": 0.11, "rev-vdW-DF2": 0.1, "RPBE": 0.08}, {"member": "Al(110)", "note": "Its own record lists doubts.", "r²SCAN+rVV10": 0.12, "PBEsol": 0.11, "rev-vdW-DF2": 0.12, "RPBE": 0.09}, {"member": "Al(111)", "note": "Its own record lists doubts.", "r²SCAN+rVV10": 0.13, "PBEsol": 0.09, "rev-vdW-DF2": 0.08, "RPBE": 0.07}, {"member": "Au(100)", "note": "Its own record lists doubts.", "r²SCAN+rVV10": -0.31, "PBEsol": -0.27, "rev-vdW-DF2": -0.27, "RPBE": -0.28}, {"member": "Au(110)", "note": "Its own record lists doubts.", "r²SCAN+rVV10": 0.05, "PBEsol": 0.08, "rev-vdW-DF2": 0.1, "RPBE": 0.11}, {"member": "Au(111)", "note": "Its own record lists doubts.", "r²SCAN+rVV10": -0.08, "PBEsol": -0.07, "rev-vdW-DF2": -0.1, "RPBE": -0.14}, {"member": "Fe(100)", "note": "Its own record lists doubts.", "r²SCAN+rVV10": 0.21, "PBEsol": 0.15, "rev-vdW-DF2": 0.14, "RPBE": 0.17}, {"member": "Ir(100)", "note": "Its own record lists doubts.", "r²SCAN+rVV10": -0.14, "PBEsol": -0.11, "rev-vdW-DF2": -0.13, "RPBE": -0.12}, {"member": "Ir(110)", "note": "Its own record lists doubts.", "r²SCAN+rVV10": 0.38, "PBEsol": 0.31, "rev-vdW-DF2": 0.29, "RPBE": 0.33}, {"member": "Ir(111)", "note": "Its own record lists doubts.", "r²SCAN+rVV10": 0.22, "PBEsol": 0.2, "rev-vdW-DF2": 0.18, "RPBE": 0.2}, {"member": "Mg(0001)", "note": "Its own record lists doubts.", "r²SCAN+rVV10": -0.2, "PBEsol": -0.31, "rev-vdW-DF2": -0.3, "RPBE": -0.32}, {"member": "Mo(100)", "note": "Its own record lists doubts.", "r²SCAN+rVV10": -0.01, "PBEsol": 0.01, "rev-vdW-DF2": 0.0, "RPBE": -0.01}, {"member": "Mo(110)", "note": "Its own record lists doubts.", "r²SCAN+rVV10": -0.07, "PBEsol": -0.06, "rev-vdW-DF2": -0.07, "RPBE": -0.05}, {"member": "Os(0001)", "note": "Its own record lists doubts.", "r²SCAN+rVV10": 0.25, "PBEsol": 0.23, "rev-vdW-DF2": 0.22, "RPBE": 0.23}, {"member": "Pd(100)", "note": "Its own record lists doubts.", "r²SCAN+rVV10": -0.36, "PBEsol": -0.33, "rev-vdW-DF2": -0.34, "RPBE": -0.34}, {"member": "Pd(110)", "note": "Its own record lists doubts.", "r²SCAN+rVV10": 0.13, "PBEsol": 0.08, "rev-vdW-DF2": 0.07, "RPBE": 0.12}, {"member": "Pd(111)", "note": "Its own record lists doubts.", "r²SCAN+rVV10": 0.11, "PBEsol": 0.09, "rev-vdW-DF2": 0.07, "RPBE": 0.07}, {"member": "Pt(100)", "note": "Its own record lists doubts.", "r²SCAN+rVV10": -0.33, "PBEsol": -0.29, "rev-vdW-DF2": -0.3, "RPBE": -0.29}, {"member": "Pt(110)", "note": "Its own record lists doubts.", "r²SCAN+rVV10": 0.34, "PBEsol": 0.26, "rev-vdW-DF2": 0.25, "RPBE": 0.31}, {"member": "Pt(111)", "note": "Its own record lists doubts.", "r²SCAN+rVV10": 0.04, "PBEsol": 0.03, "rev-vdW-DF2": 0.01, "RPBE": 0.02}, {"member": "Re(0001)", "note": "Its own record lists doubts.", "r²SCAN+rVV10": 0.28, "PBEsol": 0.27, "rev-vdW-DF2": 0.25, "RPBE": 0.27}, {"member": "Rh(100)", "note": "Its own record lists doubts.", "r²SCAN+rVV10": -0.13, "PBEsol": -0.11, "rev-vdW-DF2": -0.13, "RPBE": -0.13}, {"member": "Rh(110)", "note": "Its own record lists doubts.", "r²SCAN+rVV10": 0.3, "PBEsol": 0.24, "rev-vdW-DF2": 0.22, "RPBE": 0.26}, {"member": "Rh(111)", "note": "Its own record lists doubts.", "r²SCAN+rVV10": 0.27, "PBEsol": 0.25, "rev-vdW-DF2": 0.23, "RPBE": 0.22}, {"member": "Ru(0001)", "note": "Its own record lists doubts.", "r²SCAN+rVV10": 0.31, "PBEsol": 0.29, "rev-vdW-DF2": 0.27, "RPBE": 0.28}, {"member": "Ti(0001)", "note": "Its own record lists doubts.", "r²SCAN+rVV10": 0.1, "PBEsol": 0.11, "rev-vdW-DF2": 0.12, "RPBE": 0.09}, {"member": "V(100)", "note": "Its own record lists doubts.", "r²SCAN+rVV10": 0.46, "PBEsol": 0.45, "rev-vdW-DF2": 0.43, "RPBE": 0.41}, {"member": "W(100)", "note": "Its own record lists doubts.", "r²SCAN+rVV10": -0.06, "PBEsol": -0.03, "rev-vdW-DF2": -0.04, "RPBE": -0.05}, {"member": "W(110)", "note": "Its own record lists doubts.", "r²SCAN+rVV10": -0.08, "PBEsol": -0.08, "rev-vdW-DF2": -0.09, "RPBE": -0.07}, {"member": "Zr(0001)", "note": "Its own record lists doubts.", "r²SCAN+rVV10": -0.08, "PBEsol": -0.06, "rev-vdW-DF2": -0.05, "RPBE": -0.07}, {"member": "bare MgO(100)", "note": "Its own record lists doubts.", "r²SCAN+rVV10": -0.04, "PBEsol": -0.06, "rev-vdW-DF2": -0.06}, {"member": "bare TaC(100)", "note": "Its own record lists doubts.", "r²SCAN+rVV10": 0.19, "PBEsol": 0.2, "rev-vdW-DF2": 0.18, "RPBE": 0.17}, {"member": "bare TiC(100)", "note": "Its own record lists doubts.", "r²SCAN+rVV10": 0.31, "PBEsol": 0.29, "rev-vdW-DF2": 0.27, "RPBE": 0.25}, {"member": "bare TiN(100)", "note": "Its own record lists doubts.", "r²SCAN+rVV10": 0.2, "PBEsol": 0.21, "rev-vdW-DF2": 0.18, "RPBE": 0.14}, {"member": "bare TiN(111), ending in Ti", "note": "Its own record lists doubts.", "r²SCAN+rVV10": 0.05, "PBEsol": 0.02, "rev-vdW-DF2": 0.04, "RPBE": 0.05}, {"member": "bare WC(0001), ending in W", "note": "Its own record lists doubts.", "r²SCAN+rVV10": 0.09, "PBEsol": 0.08, "rev-vdW-DF2": 0.1, "RPBE": 0.11}, {"member": "bare ZrN(100)", "note": "Its own record lists doubts.", "r²SCAN+rVV10": -0.28, "PBEsol": -0.27, "rev-vdW-DF2": -0.23, "RPBE": -0.17}, {"member": "bare cubic TaN(100)", "note": "Its own record lists doubts.", "r²SCAN+rVV10": -0.02, "PBEsol": 0.07, "rev-vdW-DF2": 0.06, "RPBE": 0.03}, {"member": "bare θ-TaN(0001), ending in Ta", "note": "Its own record lists doubts.", "r²SCAN+rVV10": 0.13, "PBEsol": 0.12, "rev-vdW-DF2": 0.13, "RPBE": 0.14}, {"member": "monolayer MoS₂", "note": "Its own record lists doubts.", "r²SCAN+rVV10": -0.02, "PBEsol": 0.01, "rev-vdW-DF2": -0.06}, {"member": "monolayer WSe₂", "note": "Its own record lists doubts.", "r²SCAN+rVV10": -0.21, "PBEsol": -0.17, "rev-vdW-DF2": -0.23}, {"member": "monolayer WS₂", "note": "Its own record lists doubts.", "r²SCAN+rVV10": -0.06, "PBEsol": -0.02, "rev-vdW-DF2": -0.09}], "agreement": {"margin": 0.04, "PBEsol against r²SCAN+rVV10": {"on_each_member's_sign": {"agree": 37, "disagree": 0, "too_close_to_tell": 8}, "on_each_pair's_order": {"agree": 832, "disagree": 1, "too_close_to_tell": 157}, "mean_difference": -0.002, "mean_absolute_difference_as_percent_of_the_mean_size": 16.8, "mean_absolute_difference_in_changes_between_members_as_percent_of_their_mean_size": 17.2}, "rev-vdW-DF2 against r²SCAN+rVV10": {"on_each_member's_sign": {"agree": 38, "disagree": 0, "too_close_to_tell": 7}, "on_each_pair's_order": {"agree": 822, "disagree": 2, "too_close_to_tell": 166}, "mean_difference": -0.014, "mean_absolute_difference_as_percent_of_the_mean_size": 19.3, "mean_absolute_difference_in_changes_between_members_as_percent_of_their_mean_size": 18.9}, "RPBE against r²SCAN+rVV10": {"on_each_member's_sign": {"agree": 38, "disagree": 0, "too_close_to_tell": 3}, "on_each_pair's_order": {"agree": 694, "disagree": 3, "too_close_to_tell": 123}, "mean_difference": -0.0132, "mean_absolute_difference_as_percent_of_the_mean_size": 18.7, "mean_absolute_difference_in_changes_between_members_as_percent_of_their_mean_size": 19.4}}}, {"quantity": "the first layer buried under the substrate's top one, over lying on it, in eV per atom", "methods_and_checks": ["Slab DFT in our DFT code, on pseudomorphic layers in the face's smallest cell, whose stacking r²SCAN+rVV10 chose and each method relaxed (VASP's values are single points). A negative first layer wets. This method missed our own mark against measurements. In r²SCAN+rVV10 the first layer's sign gave the observed growth in 29 of 35 pairs, and wrongly said 'wets' in 1 and 'does not wet' in 5, while guessing that metals alone are wetted gets 29. Most of the latter misses are cobalt's. Real growth needn't be in equilibrium, and no nitride or carbide was among those pairs. On twelve of their own faces, metals' layers, which should be zero, were within 0.04 eV of it (about 1% of their cohesive energies). The smallest cell can hold a layer that isn't stable. "], "members": [{"member": "Ag(100)", "note": "Its own record lists doubts.", "r²SCAN+rVV10": -0.65, "PBEsol": -0.73, "rev-vdW-DF2": -0.75, "RPBE": -0.81}, {"member": "Ag(110)", "note": "Its own record lists doubts.", "r²SCAN+rVV10": -0.73, "PBEsol": -0.84, "rev-vdW-DF2": -0.84, "RPBE": -0.86}, {"member": "Ag(111)", "note": "Its own record lists doubts.", "r²SCAN+rVV10": -0.49, "PBEsol": -0.54, "rev-vdW-DF2": -0.57, "RPBE": -0.62}, {"member": "Al(100)", "note": "Its own record lists doubts.", "r²SCAN+rVV10": -0.91, "PBEsol": -0.9, "rev-vdW-DF2": -0.92, "RPBE": -0.83}, {"member": "Al(110)", "note": "Its own record lists doubts.", "r²SCAN+rVV10": -1.36, "PBEsol": -1.38, "rev-vdW-DF2": -1.37, "RPBE": -1.27}, {"member": "Al(111)", "note": "Its own record lists doubts.", "r²SCAN+rVV10": -0.93, "PBEsol": -0.88, "rev-vdW-DF2": -0.89, "RPBE": -0.84}, {"member": "Au(100)", "note": "Its own record lists doubts.", "r²SCAN+rVV10": -1.22, "PBEsol": -1.27, "rev-vdW-DF2": -1.29, "RPBE": -1.34}, {"member": "Au(110)", "note": "Its own record lists doubts.", "r²SCAN+rVV10": -1.11, "PBEsol": -1.17, "rev-vdW-DF2": -1.15, "RPBE": -1.16}, {"member": "Au(111)", "note": "Its own record lists doubts.", "r²SCAN+rVV10": -0.87, "PBEsol": -0.9, "rev-vdW-DF2": -0.92, "RPBE": -0.97}, {"member": "Fe(100)", "note": "Its own record lists doubts.", "r²SCAN+rVV10": 0.26, "PBEsol": 0.35, "rev-vdW-DF2": 0.27, "RPBE": 0.17}, {"member": "Ir(100)", "note": "Its own record lists doubts.", "r²SCAN+rVV10": -0.73, "PBEsol": -0.69, "rev-vdW-DF2": -0.78, "RPBE": -0.82}, {"member": "Ir(110)", "note": "Its own record lists doubts.", "r²SCAN+rVV10": -0.35, "PBEsol": -0.39, "rev-vdW-DF2": -0.49, "RPBE": -0.51}, {"member": "Ir(111)", "note": "Its own record lists doubts.", "r²SCAN+rVV10": -0.86, "PBEsol": -0.81, "rev-vdW-DF2": -0.85, "RPBE": -0.9}, {"member": "Mg(0001)", "note": "Its own record lists doubts.", "r²SCAN+rVV10": -0.72, "PBEsol": -0.76, "rev-vdW-DF2": -0.75, "RPBE": -0.66}, {"member": "Mo(100)", "note": "Its own record lists doubts.", "r²SCAN+rVV10": 0.39, "PBEsol": 0.43, "rev-vdW-DF2": 0.4, "RPBE": 0.37}, {"member": "Mo(110)", "note": "Its own record lists doubts.", "r²SCAN+rVV10": 0.19, "PBEsol": 0.17, "rev-vdW-DF2": 0.15, "RPBE": 0.13}, {"member": "Os(0001)", "note": "Its own record lists doubts.", "r²SCAN+rVV10": 0.23, "PBEsol": 0.22, "rev-vdW-DF2": 0.16, "RPBE": 0.12}, {"member": "Pd(100)", "note": "Its own record lists doubts.", "r²SCAN+rVV10": -1.23, "PBEsol": -1.26, "rev-vdW-DF2": -1.29, "RPBE": -1.36}, {"member": "Pd(110)", "note": "Its own record lists doubts.", "r²SCAN+rVV10": -0.99, "PBEsol": -1.09, "rev-vdW-DF2": -1.11, "RPBE": -1.13}, {"member": "Pd(111)", "note": "Its own record lists doubts.", "r²SCAN+rVV10": -0.99, "PBEsol": -1.04, "rev-vdW-DF2": -1.05, "RPBE": -1.08}, {"member": "Pt(100)", "note": "Its own record lists doubts.", "r²SCAN+rVV10": -1.65, "PBEsol": -1.62, "rev-vdW-DF2": -1.66, "RPBE": -1.71}, {"member": "Pt(110)", "note": "Its own record lists doubts.", "r²SCAN+rVV10": -1.04, "PBEsol": -1.12, "rev-vdW-DF2": -1.16, "RPBE": -1.16}, {"member": "Pt(111)", "note": "Its own record lists doubts.", "r²SCAN+rVV10": -1.35, "PBEsol": -1.33, "rev-vdW-DF2": -1.35, "RPBE": -1.38}, {"member": "Re(0001)", "note": "Its own record lists doubts.", "r²SCAN+rVV10": 0.38, "PBEsol": 0.42, "rev-vdW-DF2": 0.37, "RPBE": 0.33}, {"member": "Rh(100)", "note": "Its own record lists doubts.", "r²SCAN+rVV10": -0.85, "PBEsol": -0.8, "rev-vdW-DF2": -0.87, "RPBE": -0.95}, {"member": "Rh(110)", "note": "Its own record lists doubts.", "r²SCAN+rVV10": -0.68, "PBEsol": -0.7, "rev-vdW-DF2": -0.76, "RPBE": -0.81}, {"member": "Rh(111)", "note": "Its own record lists doubts.", "r²SCAN+rVV10": -0.84, "PBEsol": -0.8, "rev-vdW-DF2": -0.83, "RPBE": -0.9}, {"member": "Ru(0001)", "note": "Its own record lists doubts.", "r²SCAN+rVV10": 0.01, "PBEsol": 0.04, "rev-vdW-DF2": -0.01, "RPBE": -0.08}, {"member": "Ti(0001)", "note": "Its own record lists doubts.", "r²SCAN+rVV10": -0.15, "PBEsol": -0.07, "rev-vdW-DF2": -0.07, "RPBE": -0.08}, {"member": "V(100)", "note": "Its own record lists doubts.", "r²SCAN+rVV10": 0.47, "PBEsol": 0.63, "rev-vdW-DF2": 0.6, "RPBE": 0.52}, {"member": "W(100)", "note": "Its own record lists doubts.", "r²SCAN+rVV10": 0.99, "PBEsol": 0.91, "rev-vdW-DF2": 0.86, "RPBE": 0.88}, {"member": "W(110)", "note": "Its own record lists doubts.", "r²SCAN+rVV10": 0.45, "PBEsol": 0.37, "rev-vdW-DF2": 0.34, "RPBE": 0.35}, {"member": "Zr(0001)", "note": "Its own record lists doubts.", "r²SCAN+rVV10": -0.51, "PBEsol": -0.48, "rev-vdW-DF2": -0.45, "RPBE": -0.42}], "agreement": {"margin": 0.04, "PBEsol against r²SCAN+rVV10": {"on_each_member's_sign": {"agree": 32, "disagree": 0, "too_close_to_tell": 1}, "on_each_pair's_order": {"agree": 493, "disagree": 2, "too_close_to_tell": 33}, "mean_difference": -0.00576, "mean_absolute_difference_as_percent_of_the_mean_size": 7.0, "mean_absolute_difference_in_changes_between_members_as_percent_of_their_mean_size": 9.5}, "rev-vdW-DF2 against r²SCAN+rVV10": {"on_each_member's_sign": {"agree": 32, "disagree": 0, "too_close_to_tell": 1}, "on_each_pair's_order": {"agree": 493, "disagree": 1, "too_close_to_tell": 34}, "mean_difference": -0.0361, "mean_absolute_difference_as_percent_of_the_mean_size": 7.7, "mean_absolute_difference_in_changes_between_members_as_percent_of_their_mean_size": 9.6}, "RPBE against r²SCAN+rVV10": {"on_each_member's_sign": {"agree": 32, "disagree": 0, "too_close_to_tell": 1}, "on_each_pair's_order": {"agree": 474, "disagree": 11, "too_close_to_tell": 43}, "mean_difference": -0.0588, "mean_absolute_difference_as_percent_of_the_mean_size": 12.2, "mean_absolute_difference_in_changes_between_members_as_percent_of_their_mean_size": 11.8}}}]}